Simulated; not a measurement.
{"property": "segregation of a dopant, solute or vacancy to a planar fault", "host": "GaP", "host_structure": "zinc-blende", "fault": "antiphase boundary on (1 1 0)", "guest": "Te on a site of P, at a charge of +1", "series": ["Guests on sites of P at the antiphase boundary on (1 1 0) in zinc-blende GaP"], "definition": "A segregation energy is that of the cell with the guest at a site, less that with it at the reference, 8.7 Å from the fault's middle. A negative one means that the fault binds the guest. The two elements change places across the boundary, so that as built like atoms bond, as many of each. As the clean fault relaxed, its two sides moved 0.4 Å sideways from the ideal structure's. The cell has a uniform background of opposite charge, and no free carriers. The record is for this charge alone, which needn't be the stable one.", "method": "r²SCAN in VASP 6.6.1, with plane waves and PAW, in a fixed periodic cell of 216 sites, in which the faults lie 17 Å apart and the guest 10.9 Å from its images. The learned potential PET-MAD, which knows no charge, relaxed 20 starts, with the guest or its neighbours pushed off each site. r²SCAN relaxed every atom, from each ideal site, shaken and without symmetry. It took the PAW files P, Ga and Te_GW, and our own optimiser moved the atoms. Any Bader charges are critic2's, on VASP's grid, and any moments are within the PAW spheres. The plane waves had a cutoff of 350 eV, with Gaussian smearing of 0.01 eV, and energies are taken to zero width. The k-mesh was 2×2×1, shifted off Γ. Each final structure was run with and without spin, unless it had closed shells and a gap of over 0.4 eV, and the lower state kept. HSE06 and PBEsol repeated the main sites as single points on r²SCAN's structures, at 350 and 350 eV. The structures were scaled by 1.001 for PBEsol, which brings the pure host to that functional's own volume. HSE06 began from r²SCAN's spin, at the one k-point (¼, ¼, ¼) and with a coarser grid for the orbitals, and its energies add r²SCAN's change from those to its own mesh and grid. There is no spin–orbit coupling, and no vibration or temperature. Neighbours are listed out to 2.89 Å, or to 1.22 times the nearest one's distance if that is more. The clean fault's and the perfect crystal's values are from smaller cells, with their own meshes and cutoffs. VASP's warning BRMIX is harmless where it comes from starting a charged cell with neutral atoms' densities.", "known_errors": "No segregation energy has been checked against a measurement. Wider or longer cells moved ten guests' energies by 0.003 eV (3%) on average, and at most by 0.019. A search with about three times the starts, and harder shakes, changed one of 32 cases drawn at random by over 0.01 eV: an interstitial H, by 0.08. None of those guests had a lone pair. Any checks and tests that are quoted were made in another program, our DFT code, on like cells. On 33 cases in semiconductors, the two programs' segregation energies differed on average by 0.005 eV (2%) in r²SCAN and 0.004 (2%) in HSE06, and at most by 0.04 of 1.5 eV.", "doubts": ["Some of these results are doubtful; see the notes after them."], "segregation_energy_on_the_site_nearest_the_fault's_middle_eV": {"r2SCAN": 0.282, "HSE06": 0.292, "PBEsol": 0.275}, "agreement": "The methods agree on the sign. They span 0.017, or 6% of their mean size.", "lowest_site_near_the_fault": {"height_ang": -4.82, "segregation_energy_eV": {"r2SCAN": -0.012, "HSE06": -0.013, "PBEsol": -0.012}}, "sites": [{"height_ang": -0.96, "segregation_energy_eV": {"r2SCAN": 0.282, "HSE06": 0.292, "PBEsol": 0.275}, "r2SCAN": {"without_the_guest": {"neighbours_ang": "1 P at 2.210, 2 Ga at 2.398, 1 Ga at 2.406"}, "neighbours_ang": "1 P at 2.485, 2 Ga at 2.685, 1 Ga at 2.708", "move_off_the_site_ang": 0.03, "bader_charge_e": -0.2, "gap_on_a_mesh_that_misses_the_band_edges_eV": 1.28}}, {"height_ang": -2.93, "segregation_energy_eV": {"r2SCAN": 0.061, "HSE06": 0.061, "PBEsol": 0.055}, "r2SCAN": {"without_the_guest": {"neighbours_ang": "1 Ga at 2.353, 3 Ga at 2.363"}, "neighbours_ang": "3 Ga at 2.637, 1 Ga at 2.641", "move_off_the_site_ang": 0.01, "bader_charge_e": -0.5, "gap_on_a_mesh_that_misses_the_band_edges_eV": 1.44}}, {"height_ang": -4.82, "segregation_energy_eV": {"r2SCAN": -0.012, "HSE06": -0.013, "PBEsol": -0.012}, "r2SCAN": {"without_the_guest": {"neighbours_ang": "2 Ga at 2.367, 2 Ga at 2.378"}, "neighbours_ang": "2 Ga at 2.641, 2 Ga at 2.665", "move_off_the_site_ang": 0.01, "bader_charge_e": -0.5, "gap_on_a_mesh_that_misses_the_band_edges_eV": 1.45}}, {"height_ang": -6.78, "segregation_energy_eV": {"r2SCAN": 0.06}, "r2SCAN": {"without_the_guest": {"neighbours_ang": "2 Ga at 2.360, 2 Ga at 2.367"}, "neighbours_ang": "4 Ga at 2.640", "move_off_the_site_ang": 0.0, "bader_charge_e": -0.5, "gap_on_a_mesh_that_misses_the_band_edges_eV": 1.57}}, {"height_ang": 8.7, "role": "the reference", "stands_at_eV": 0.0, "r2SCAN": {"without_the_guest": {"neighbours_ang": "2 Ga at 2.368, 2 Ga at 2.374"}, "neighbours_ang": "2 Ga at 2.642, 2 Ga at 2.659", "move_off_the_site_ang": 0.0, "bader_charge_e": -0.5, "gap_on_a_mesh_that_misses_the_band_edges_eV": 1.59}}], "clean_fault_r2SCAN": {"energy_mJ_per_m2": 569, "expansion_along_the_normal_ang": 0.016, "volume_for_each_site_ang3": 20.44}, "perfect_crystal_r2SCAN": {"space_group": "F-43m (216)", "unstrained_cell_to_which_the_indices_refer": {"a_ang": 5.466, "b_ang": 5.466, "c_ang": 5.466, "alpha": 90.0, "beta": 90.0, "gamma": 90.0}, "bulk_modulus_at_fixed_shape_and_sites_GPa": 91, "unstrained_gap_on_its_own_denser_mesh_eV": 1.9}, "structures_r2SCAN": {"about": "The atoms are those nearest the guest, in Å from it, with z along the fault's normal.", "cell_ang": [[0.0, 10.933, 0.0], [-11.596, 0.0, 0.0], [0.0, 0.0, 34.819]], "at_a_height_of_-0.96_ang": ["Te 0.000 0.000 0.000", "P 0.000 1.213 2.169", "Ga -2.175 -1.574 0.069", "Ga 2.174 -1.574 0.069", "Ga 0.000 1.641 -2.154", "Ga -1.969 2.560 1.954", "Ga 1.968 2.560 1.954", "P -1.950 -2.669 -1.986", "P 1.950 -2.669 -1.986", "P 0.000 0.079 -3.899", "P 3.902 0.038 0.022", "P -3.903 0.039 0.022", "Ga -0.001 -0.366 3.972", "P -1.968 2.877 -1.976", "P 1.968 2.877 -1.976", "Ga 1.960 -2.999 1.978", "Ga -1.960 -2.999 1.978"], "at_the_reference": ["Te 0.000 0.000 0.000", "Ga -2.146 1.541 0.001", "Ga 2.146 1.540 0.000", "Ga 0.000 -1.517 -2.183", "Ga 0.000 -1.517 2.185", "P -3.895 -0.007 0.001", "P 3.896 -0.007 0.001", "P -1.965 -2.763 -1.952", "P -1.965 -2.763 1.953", "P 1.966 -2.763 -1.951", "P 1.966 -2.763 1.953", "P -1.951 2.779 -1.966", "P 1.951 2.778 -1.966", "P 1.950 2.778 1.967", "P -1.951 2.778 1.968", "P 0.000 0.015 -3.955", "P 0.000 0.014 3.957"]}, "notes_on_the_results": {"doubts": ["The two farthest sites differ by 0.060 eV, or 21% of the largest energy near the fault, so the reference is that uncertain."]}, "run_times": ["r²SCAN relaxation of the perfect crystal, in VASP (2 atoms): 101 s on 16 vCPUs (AMD EPYC).", "a search of a boundary's structures on the learned potential PET-MAD (36 atoms): 53 s on 16 vCPUs (AMD EPYC).", "r²SCAN relaxation of a fault, with single points of it and of the perfect crystal, in VASP (36 atoms): 2,203 s on 32 vCPUs (AMD EPYC).", "a search of a guest's sites and forms on the learned potential PET-MAD (216 atoms): 114 s on 16 vCPUs (AMD EPYC).", "r²SCAN runs of the wide cell without a guest, in VASP, 2 runs (216 atoms): 584 to 2,933 s each on 32 vCPUs (AMD EPYC).", "r²SCAN relaxation and single point of a guest at one site, in VASP, 5 runs (216 atoms): 2,019 to 2,977 s each on 32 vCPUs (AMD EPYC, Intel Xeon).", "HSE06 single points on r²SCAN's structures, in VASP, 4 runs (216 atoms): 2,149 to 3,117 s each on 32 vCPUs (AMD EPYC).", "PBEsol search for the perfect crystal's volume, in VASP (2 atoms): 11 s on 16 vCPUs (AMD EPYC).", "PBEsol single points on r²SCAN's structures, in VASP, 4 runs (216 atoms): 231 to 328 s each on 32 vCPUs (AMD EPYC)."]}